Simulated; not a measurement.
{"formula": "Ba2(CO3)F2", "space_group": "Pbcn", "property": "lattice thermal conductivity", "of": {"temperature_K": 300}, "method": {"name": "the phonons' Boltzmann equation with three-phonon, four-phonon and isotope scattering, and wave-like tunnelling between branches, on forces from r²SCAN", "program": "The DFT code, and phono3py 4.13, with our own scripts for the force constants, the four-phonon rates and the isotopes' scattering", "known_error": "In our test of r²SCAN near 300 K on 44 crystals that are bonded in three dimensions, it lay typically 13% above single crystals' measured values and 50% above polycrystals', and one in ten was off by a factor of 2. Our first tests had four-phonon rates from the quartic constants alone. With this record's method, on r²SCAN's or r²SCAN+rVV10's forces from the DFT code, 68 crystals' conductivities near 300 K lay a median of 12% above their measured values, and missed them by a factor of 1.3 on average. Most of those have no molecular ion."}, "notes": ["The crystal is taken as perfectly ordered, and any mixing of its elements on one kind of site, as in a solid solution, would usually lower the conductivity, and greatly if their masses differ widely.", "The conductivity is a mean over directions, for the perfect lattice as it is at 0 K, whether or not that survives to this temperature.", "The force constants were fitted to the forces in 46 randomly displaced supercells, with Born charges found by perturbation theory with r²SCAN.", "The strongest bonds set the cubic forces' share, which says little of a loosely held atom.", "The carriers' medians are weighted by the heat that each mode carries, and that of the free path needn't be the product of the other two. These medians follow whichever modes still carry the heat, so more scattering can raise them.", "Branches are counted from the lowest at each wavevector.", "The phonons' mesh has 175 wavevectors, and a listed mode's share of the heat is that of all its equivalent wavevectors together. The modes nearest Γ also stand for the longer waves that the mesh misses, so their shares, and those of the lowest frequencies, depend on the mesh.", "Tunnelling between branches is in the conductivity, and is left out of the shares of the heat and of the medians.", "An element's sites are numbered in the order in which the structure lists them.", "Wavevectors q are in the reciprocal axes of the conventional cell.", "The remaining notes are on the crystal's structure and ground state.", "The gap in r²SCAN is typically 20 to 30% too narrow, by our tests."], "values": {"conductivity_W_per_m_K": 1.4, "conductivity_by_axis_W_per_m_K": {"a": 1.3, "b": 1.6, "c": 1.4}, "isotopically_pure_conductivity_W_per_m_K": 1.4, "conductivity_in_100_nm_grains_W_per_m_K": 1.2, "conductivity_by_axis_within_one_100_nm_grain_W_per_m_K": {"a": 1.1, "b": 1.4, "c": 1.2}, "frequency_below_which_heat_is_carried_in_100_nm_grains_cm-1": {"50%": 48, "90%": 125}, "percent_of_heat_by_the_lowest_three_branches_in_100_nm_grains": 60, "lattice_thermal_diffusivity_mm2_per_s": 0.73, "isochoric_heat_capacity_MJ_per_m3_K": 1.97, "heat_carriers": {"median_free_path_nm": 11, "median_speed_km_per_s": 2.0, "median_lifetime_ps": 5.4, "percent_of_heat_capacity_that_carries_half_the_heat": 1.1}, "frequency_below_which_heat_is_carried_cm-1": {"50%": 42, "90%": 113}, "percent_of_heat_by_frequency_cm-1": {"0 to 20": 12, "20 to 40": 34, "40 to 60": 23, "60 to 80": 9, "80 to 100": 9, "100 to 120": 5, "120 to 140": 2, "140 to 160": 1, "160 to 180": 1, "over 180": 5}, "percent_of_heat_by_branch": {"1": 22, "2": 26, "3": 18, "4": 3, "5": 2, "6": 1, "7 to 96": 28}, "modes_that_carry_the_most_heat": [{"branch": 3, "at": "q = (1/5, 0, 0)", "equivalent_wavevectors": 2, "frequency_cm-1": 35, "speed_km_per_s": 3.9, "lifetime_ps": 14, "percent_of_heat": 3.4}, {"branch": 3, "at": "q = (0, 0, 1/7)", "equivalent_wavevectors": 2, "frequency_cm-1": 25, "speed_km_per_s": 3.7, "lifetime_ps": 18, "percent_of_heat": 3.1}, {"branch": 2, "at": "q = (0, 0, 1/7)", "equivalent_wavevectors": 2, "frequency_cm-1": 16, "speed_km_per_s": 2.4, "lifetime_ps": 38, "percent_of_heat": 2.7}, {"branch": 2, "at": "q = (0, 1/5, 0)", "equivalent_wavevectors": 2, "frequency_cm-1": 18, "speed_km_per_s": 2.3, "lifetime_ps": 30, "percent_of_heat": 2.5}, {"branch": 3, "at": "q = (0, 1/5, 0)", "equivalent_wavevectors": 2, "frequency_cm-1": 37, "speed_km_per_s": 4.5, "lifetime_ps": 7.1, "percent_of_heat": 2.2}, {"branch": 3, "at": "q = (0, 1/5, 1/7)", "equivalent_wavevectors": 4, "frequency_cm-1": 45, "speed_km_per_s": 4.0, "lifetime_ps": 5.5, "percent_of_heat": 2.2}, {"branch": 2, "at": "q = (1/5, 1/5, 1/7)", "equivalent_wavevectors": 8, "frequency_cm-1": 30, "speed_km_per_s": 2.2, "lifetime_ps": 9.6, "percent_of_heat": 2.1}, {"branch": 1, "at": "q = (0, 1/5, 1/7)", "equivalent_wavevectors": 4, "frequency_cm-1": 22, "speed_km_per_s": 2.1, "lifetime_ps": 20, "percent_of_heat": 2.1}], "heat_capacity_weighted_anharmonic_linewidth_percent_of_frequency": 3.8, "cubic_forces_at_classical_thermal_displacements_percent_of_harmonic": 15, "four_phonon_percent_of_heat_carrying_phonons_scattering": 8, "tunnelling_percent_of_conductivity": 20}, "structure": {"cell": {"a": 8.36, "b": 8.653, "c": 7.101}, "sites": [["Ba", "8d", 0.1874, 0.1613, 0.0359], ["C", "4c", 0, 0.5152, 0.25], ["O", "4c", 0, 0.6652, 0.25], ["O", "8d", 0.1283, 0.4412, 0.2067], ["F", "8d", 0.1186, 0.1185, 0.4063]], "relaxed_in": "r²SCAN", "starting_structure": "a guess, made by putting other elements into another crystal's structure, and relaxing or resizing it with learned potentials"}, "ground_state": {"method": "r²SCAN", "program": "dft", "energy_above_hull_meV_per_atom": 9, "magnetic_order": "none"}, "notes_on_the_results": {"notes": ["The isotopes' scattering is by Tamura's formula, with each atom's density of modes from our own sum over 10,416 wavevectors, in place of phono3py's widths.", "The four-phonon rates are our own sum of the golden rule. Beside the quartic constants, their amplitude has the cubic ones in second order, which cancel much of the quartic term where stiff bonds swing.", "Resonances, which the three-phonon rates already count, are subtracted from the four-phonon ones, and a rate that then falls below zero is set to zero.", "The conductivity would be 7% higher without four-phonon scattering, and unchanged in the relaxation-time approximation.", "Our own correction for the longest sound waves, which phono3py's mesh samples poorly, gives 12% of the conductivity.", "The grains' walls are taken to scatter every phonon. The conductivity in grains includes 0.29 W/(m K) of tunnelling, which was calculated again with the walls' scattering added to the modes' widths. The values by axis within one grain include tunnelling.", "Tunnelling isn't calculated again for the mean values without four-phonon scattering and with one isotope of each element, but is held at 0.29 W/(m K).", "By the fitted force constants, the lowest optical mode at Γ is 57 cm⁻¹, moving the atoms mostly along c, with 85% of its kinetic energy on Ba and 11% on O (11% on O2); and the lowest mode of the waves that double the cell, at q = (1/2, 0, 0), is 37 cm⁻¹, moving the atoms mostly along c, with 77% of its kinetic energy on Ba and 13% on O. Under 40 cm⁻¹ the fit can be off by tens of cm⁻¹, and can hide a weak instability. A mode can be low because its atoms are heavy, so these shares needn't show which atom is held most loosely.", "A separate calculation of its harmonic spectrum, by frozen waves, found no imaginary mode at its own wavevectors."]}, "run_times": {"this_property": ["Drawing of randomly displaced supercells: 3 s on 4 vCPUs (Intel Xeon).", "r²SCAN single point, 50 runs: from 9 s (96 atoms, 2 k-points) to 54 s (160 atoms, 4 k-points) on 16 vCPUs (AMD EPYC), summing to 17 min.", "r²SCAN DFPT permittivity and Born charges with their ground state (32 atoms, 24 k-points, further k-points of its own for the field's response): 28 s on 16 vCPUs (AMD EPYC).", "phono3py and our own script, phonon Boltzmann transport with three-phonon scattering and randomly sampled four-phonon processes, after a fit of force constants to given forces (32 atoms, 175 three-phonon q-points): 16 min on 16 vCPUs (AMD EPYC).", "Together these used 9.1 vCPU-hours."]}}